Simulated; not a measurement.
{"material": "P6/mmm TiB₂(10-12) on F-43m AlSb(110)", "family": "metals on semiconductors and insulators", "design": {"substrate": "AlSb", "film": "TiB2", "fit": 1}, "method": "One abrupt interface between two stoichiometric slabs in vacuum, at 0 K, with the film strained to the substrate. Each crystal was relaxed beforehand in r²SCAN+rVV10 in VASP. The learned potential PET-MAD ranked its faces and endings, and with D3 chose the arrangement, and but for a ferromagnet set the film's thinning and inner displacements and each slab's far face, which DFT holds as they are. r²SCAN+rVV10 in our DFT code (PAW, 480 eV, dipole correction) relaxed up to 6 Å on each side of the interface, and the same atoms of each slab alone, for up to three pairs of endings. The values are those of the pair with the highest work of separation less what its two cuts cost in the potential. Band edges are those of the unstrained bulk crystals in HSE06, plus any spin–orbit shift from r²SCAN in VASP, lined up by the atoms' potentials in each slab's middle, and followed to the interface along any field there.", "check_against_measurements": {"summary": "The barriers were compared with published measurements on 249 pairs, whatever face was measured and with a pair's two barriers related by its measured gap, and were 0.45 eV off for electrons and 0.53 for holes (root mean square), with the largest misses on wide gaps. Their differences between two substrates under one metal beat predicting none, though for electrons only narrowly without the gaps of over 5 eV, but those between two metals on one substrate didn't: they were 0.44 eV off against 0.38, though 70% of those measured at 0.2 eV or more had the right sign. The works were compared with those of 62 pairs, mostly from liquid drops on ceramics or glass and then raised by 28% (the median by which the solid metals' calculated surface energies exceed their liquids' measured surface tensions), and were 0.76 J/m² too high on average, most of all on nitrides, SiC and diamond, and their differences were worse than predicting none (1.04 against 0.54 J/m²). The dipole is unchecked. Where two metals' barriers were calculated to differ by 0.65 eV or more, the measured difference was typically a third of that, so a ranking of metals is the calculation's, and may not hold in real contacts. The 25 electron barriers that were calculated at 0.6 eV or less, with 1.5 eV or more for holes, were 0.5 eV too low on average. About a fifth of the library was added after this comparison: most of its magnets, ordered alloys and semimetals, every crystal of over 24 atoms, and those with Pr, Nd or a noble gas. Eleven electron barriers with those metals, seven of them Cr's, were then 0.77 eV off, or 0.43 without Cr on BN, which was 2.2 eV too low. Three more were stopped unfinished.", "properties": {"electron barrier": {"bar": "missed, with an error in a change of substrate of 0.63 eV, against a bar of 0.40 and 1.31 for predicting no change", "least_change_taken_as_resolved": "0.65 eV"}, "hole barrier": {"bar": "missed, with an error in a change of substrate of 0.80 eV, against a bar of 0.40 and 1.71 for predicting no change", "least_change_taken_as_resolved": "0.8 eV"}}, "failed": {"a barrier's change between two metals on one substrate": "an error of 0.44 eV, against a bar of 0.40 and 0.38 for predicting no change", "work of separation": "an error in a change of 1.04 J/m², against a bar of 0.45 and 0.54 for predicting no change"}}, "known_limit": "Against measurements of liquid metals on crystals with a gap, this method's works of separation did worse than predicting no change. They are those of ideal, clean faces, and can be many times the measured ones, above all on diamond, SiC and nitrides. Where a line on other endings gives only their values, their warnings weren't printed. Such an ending may have a field, charge in its bands, next to no gap or rearranged atoms, as about half of those in a test of junctions did. Our DFT code often warns that a k-mesh, which is shifted off Γ, lacks the crystal's symmetry. For 107 bulk crystals with that warning, the HSE06 gaps were within 0.1 eV of VASP's. Its effect on the slabs is untested.", "warnings": ["Nothing tests whether the two crystals would react, or whether this interface could be grown. Other faces, endings or oxygen contents can give very different values."], "substrate": {"formula": "AlSb", "space_group": "F-43m", "lattice_lengths_A": [6.165, 6.165, 6.165], "face": "(110)", "cells_in_the_ending": 1, "outer_planes_before_relaxing": "AlSb, AlSb at 2.2 Å", "hse06_gap_eV": 1.55, "spin_orbit_coupling_included": true, "bare_ionisation_energy_eV": 5.07, "bare_electron_affinity_eV": 3.51}, "film": {"formula": "TiB2", "space_group": "P6/mmm", "lattice_lengths_A": [3.026, 3.026, 3.219], "face": "(10-12)", "cells_in_the_ending": 1, "outer_planes_before_relaxing": "Ti, B at 0.5 Å, B at 0.9 Å, Ti at 1.4 Å", "bare_work_function_eV": 3.44}, "fit": "3 cells of TiB₂(10-12) on 2 of AlSb(110), with [10-1-1] along [001], in 53.8 Å² and 116 atoms; the film is strained by +0.2% and −4.0% in the plane and +0.5% along its normal", "values": {"electron_barrier_eV": 1.0, "hole_barrier_eV": 0.55, "work_of_separation_J_per_m2": 2.31, "shortest_distance_across_A": 2.09, "interface_dipole_eV": -1.08}, "standard_errors": {}, "definitions": {"electron_barrier_eV": "The substrate's conduction edge less the Fermi level.", "hole_barrier_eV": "The Fermi level less the substrate's valence edge.", "work_of_separation_J_per_m2": "The energy to part the interface into two relaxed slabs, with the film still strained.", "shortest_distance_across_A": "The shortest distance between an atom of the substrate and one of the film.", "interface_dipole_eV": "How far joining raises the film's levels against the substrate's, from where a common vacuum level puts them."}, "search": ["the learned potential PET-MAD, with D3's dispersion, relaxed 32 placings of 2 pairs of endings, and has a work of separation of 2.48 J/m² for this one", "AlSb ends, before relaxing and in one cell of its face, in AlSb, AlSb at 2.2 Å", "TiB₂ ends, before relaxing and in one cell of its face, in Ti, B at 0.5 Å, B at 0.9 Å, Ti at 1.4 Å"], "other_endings": ["in the same DFT with TiB₂ ending in B, B at 0.5 Å, Ti at 0.9 Å, B at 1.4 Å, which ranks 0.24 J/m² behind: electron barrier 1.10 eV, hole barrier 0.46 eV, dipole +0.50 eV and work of separation 2.06 J/m²"], "bonding": "shortest distance across 2.09 Å (B–Al, the film's atom first); contacts within 1.17 times their covalent radii and 0.7 Å of both atoms' shortest: B–Al 1.9 per nm² at 2.09 Å, Ti–Al 1.9 per nm² at 2.58 Å, Ti–Sb 7.4 per nm² at 2.66–3.03 Å", "structure": {"cell_A": [[0.0, 6.165, 0.0], [-8.719, 0.0, 0.0], [0.0, 0.0, 48.0]], "symbols": "Al Sb Al Sb Al Sb Al Sb Al Sb Al Sb Al Sb Al Sb Al Sb Al Sb Al Sb Al Sb Al Sb Al Sb Al Sb Al Sb Al Sb Al Sb Al Sb Al Sb Al Sb Al Sb B B Ti B B Ti B B Ti B B Ti B B Ti B B Ti B B Ti B B Ti B B Ti B B Ti B B Ti B B Ti B B Ti B B Ti B B Ti B B Ti B B Ti B B Ti B B Ti B B Ti B B Ti B B Ti B B Ti B B Ti", "substrate_atoms": 44, "positions_from_the_learned_potential_A": [[-4.37, 0.49, 7.89], [-2.18, 1.73, 7.08], [-2.18, 3.06, 9.41], [-4.36, 4.61, 9.55], [-4.36, 0.02, 11.71], [-2.18, 1.57, 11.66], [-2.18, 3.08, 13.86], [-4.36, 4.62, 13.86], [-4.36, 0.0, 16.04], [-2.18, 1.54, 16.04], [-2.18, 3.08, 18.22], [-4.36, 4.62, 18.22], [-4.36, 0.0, 20.4], [-2.18, 1.54, 20.4], [-2.18, 3.08, 22.58], [-4.36, 4.62, 22.58], [-4.36, 6.04, 24.87], [-2.25, 1.5, 24.71], [-2.21, 3.11, 26.8], [-4.37, 4.65, 27.25], [-4.4, 0.2, 29.49], [-1.89, 1.29, 28.69], [-0.01, 0.49, 7.89], [-6.54, 1.73, 7.08], [-6.54, 3.06, 9.41], [-8.72, 4.61, 9.55], [-0.0, 0.02, 11.71], [-6.54, 1.57, 11.66], [-6.54, 3.08, 13.86], [-8.72, 4.62, 13.86], [0.0, 0.0, 16.04], [-6.54, 1.54, 16.04], [-6.54, 3.08, 18.22], [0.0, 4.62, 18.22], [-8.72, 0.0, 20.4], [-6.54, 1.54, 20.4], [-6.54, 3.08, 22.58], [-8.72, 4.62, 22.58], [-0.01, 0.07, 24.72], [-6.47, 1.5, 24.71], [-6.52, 3.12, 26.79], [-0.01, 4.53, 26.76], [-0.02, 5.7, 29.13], [-6.88, 1.31, 28.68], [-2.92, 0.79, 40.92], [-1.47, 1.59, 40.62], [-1.47, 5.52, 40.18], [-1.47, 3.12, 39.79], [-0.02, 3.87, 39.33], [-0.02, 1.57, 38.79], [-2.92, 5.35, 38.35], [-1.47, 6.11, 37.89], [-1.47, 3.77, 37.44], [-1.47, 1.44, 36.97], [-0.02, 2.19, 36.51], [-0.02, 6.01, 36.06], [-2.92, 3.67, 35.6], [-1.47, 4.42, 35.14], [-1.46, 2.08, 34.67], [-1.47, 5.9, 34.22], [-0.02, 0.49, 33.75], [-0.02, 4.32, 33.28], [-2.92, 1.97, 32.86], [-1.48, 2.73, 32.37], [-1.48, 0.37, 31.91], [-1.5, 4.24, 31.4], [-0.02, 4.94, 31.04], [-0.02, 2.69, 30.56], [-5.83, 0.79, 40.92], [-4.38, 1.59, 40.62], [-4.38, 5.52, 40.18], [-4.38, 3.12, 39.79], [-2.92, 3.87, 39.33], [-2.92, 1.57, 38.79], [-5.83, 5.35, 38.35], [-4.38, 6.11, 37.89], [-4.38, 3.77, 37.44], [-4.38, 1.44, 36.97], [-2.92, 2.19, 36.51], [-2.92, 6.01, 36.06], [-5.83, 3.67, 35.6], [-4.38, 4.42, 35.16], [-4.38, 2.08, 34.7], [-4.38, 5.9, 34.25], [-2.92, 0.49, 33.8], [-2.92, 4.32, 33.33], [-5.84, 1.97, 32.86], [-4.38, 2.74, 32.45], [-4.38, 0.36, 32.04], [-4.38, 4.25, 31.44], [-2.95, 5.01, 31.1], [-3.0, 2.7, 30.66], [-0.02, 0.79, 40.92], [-7.28, 1.59, 40.62], [-7.28, 5.52, 40.18], [-7.28, 3.12, 39.79], [-5.83, 3.87, 39.33], [-5.83, 1.57, 38.79], [-0.02, 5.35, 38.35], [-7.28, 6.11, 37.89], [-7.28, 3.77, 37.44], [-7.28, 1.44, 36.97], [-5.83, 2.19, 36.51], [-5.83, 6.01, 36.06], [-0.02, 3.67, 35.6], [-7.29, 4.42, 35.14], [-7.29, 2.08, 34.67], [-7.29, 5.9, 34.22], [-5.84, 0.49, 33.8], [-5.83, 4.32, 33.33], [-0.02, 1.98, 32.8], [-7.28, 2.74, 32.36], [-7.27, 0.37, 31.91], [-7.25, 4.24, 31.4], [-5.81, 5.01, 31.1], [-5.76, 2.7, 30.66]], "relaxed_positions_A": [[-4.37, 0.49, 7.89], [-2.18, 1.73, 7.08], [-2.18, 3.06, 9.41], [-4.36, 4.61, 9.55], [-4.36, 0.02, 11.71], [-2.18, 1.57, 11.66], [-2.18, 3.08, 13.86], [-4.36, 4.62, 13.86], [-4.36, 0.0, 16.04], [-2.18, 1.54, 16.04], [-2.18, 3.08, 18.22], [-4.36, 4.62, 18.22], [-4.36, 0.0, 20.4], [-2.18, 1.54, 20.4], [-2.18, 3.08, 22.58], [-4.36, 4.62, 22.58], [-4.36, 6.06, 24.85], [-2.25, 1.5, 24.68], [-2.21, 3.1, 26.77], [-4.37, 4.65, 27.2], [-4.38, 0.05, 29.54], [-1.91, 1.34, 28.71], [-0.01, 0.49, 7.89], [-6.54, 1.73, 7.08], [-6.54, 3.06, 9.41], [-8.72, 4.61, 9.55], [-0.0, 0.02, 11.71], [-6.54, 1.57, 11.66], [-6.54, 3.08, 13.86], [-8.72, 4.62, 13.86], [0.0, 0.0, 16.04], [-6.54, 1.54, 16.04], [-6.54, 3.08, 18.22], [0.0, 4.62, 18.22], [-8.72, 0.0, 20.4], [-6.54, 1.54, 20.4], [-6.54, 3.08, 22.58], [-8.72, 4.62, 22.58], [-0.01, 0.07, 24.72], [-6.48, 1.5, 24.68], [-6.53, 3.1, 26.77], [-0.01, 4.54, 26.76], [-0.02, 5.72, 29.13], [-6.84, 1.34, 28.71], [-2.92, 0.8, 41.02], [-1.47, 1.6, 40.72], [-1.47, 5.53, 40.28], [-1.47, 3.13, 39.88], [-0.02, 3.88, 39.42], [-0.02, 1.58, 38.88], [-2.92, 5.36, 38.45], [-1.47, 6.12, 37.99], [-1.47, 3.78, 37.54], [-1.47, 1.45, 37.07], [-0.02, 2.2, 36.61], [-0.02, 6.02, 36.16], [-2.92, 3.68, 35.69], [-1.47, 4.43, 35.22], [-1.46, 2.09, 34.76], [-1.46, 5.91, 34.31], [-0.02, 0.5, 33.83], [-0.02, 4.33, 33.35], [-2.92, 1.97, 32.93], [-1.47, 2.74, 32.43], [-1.48, 0.37, 32.01], [-1.5, 4.24, 31.47], [-0.02, 4.92, 31.07], [-0.02, 2.67, 30.66], [-5.83, 0.8, 41.02], [-4.38, 1.6, 40.72], [-4.38, 5.53, 40.28], [-4.38, 3.13, 39.88], [-2.92, 3.88, 39.42], [-2.92, 1.58, 38.88], [-5.83, 5.36, 38.45], [-4.38, 6.12, 37.99], [-4.38, 3.78, 37.54], [-4.38, 1.45, 37.07], [-2.92, 2.2, 36.61], [-2.92, 6.02, 36.16], [-5.83, 3.68, 35.69], [-4.38, 4.43, 35.24], [-4.38, 2.08, 34.77], [-4.38, 5.91, 34.32], [-2.91, 0.5, 33.87], [-2.92, 4.32, 33.4], [-5.84, 1.97, 32.93], [-4.38, 2.73, 32.51], [-4.38, 0.37, 32.11], [-4.38, 4.22, 31.53], [-2.95, 4.98, 31.15], [-2.98, 2.69, 30.75], [-0.02, 0.8, 41.02], [-7.28, 1.6, 40.72], [-7.28, 5.53, 40.28], [-7.28, 3.13, 39.88], [-5.83, 3.88, 39.42], [-5.83, 1.58, 38.88], [-0.02, 5.36, 38.45], [-7.28, 6.12, 37.99], [-7.28, 3.78, 37.54], [-7.28, 1.45, 37.07], [-5.83, 2.2, 36.61], [-5.83, 6.02, 36.16], [-0.02, 3.67, 35.69], [-7.29, 4.43, 35.22], [-7.29, 2.09, 34.76], [-7.29, 5.91, 34.31], [-5.84, 0.5, 33.87], [-5.83, 4.32, 33.4], [-0.02, 1.97, 32.87], [-7.28, 2.74, 32.43], [-7.27, 0.37, 32.01], [-7.25, 4.24, 31.47], [-5.8, 4.98, 31.14], [-5.78, 2.69, 30.75]], "largest_force_eV_per_A": 0.031}, "run_times": ["structure search with the learned potential PET-MAD and D3 (116 atoms): 213 s on 16 vCPUs (AMD EPYC).", "r²SCAN+rVV10 potentials and edges of a bulk crystal in our DFT code (2 atoms): 8 s on 16 vCPUs (AMD EPYC).", "HSE06 band edges of a bulk crystal in our DFT code (2 atoms): 15 s on 16 vCPUs (AMD EPYC).", "r²SCAN+rVV10 relaxation of a slab in our DFT code, 5 runs (44 to 116 atoms): 21 to 244 s each on 16 vCPUs (AMD EPYC, Intel Xeon).", "r²SCAN+rVV10 single point of a slab in our DFT code, 5 runs (44 to 116 atoms): 43 to 317 s each on 16 vCPUs (AMD EPYC, Intel Xeon)."]}